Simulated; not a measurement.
{"series": "Guests at the Σ5 (310)[001] symmetric tilt boundary of Mo (bcc)", "what_changes": "the guest", "about": "These values are gathered from the members' own records, and the series may have further members that aren't given here. A pair of members is compared in the methods that have both. The methods disagree on it if two put it in opposite orders, each by more than any stated margin, and it's otherwise too close to tell if one is within that margin. Signs are counted likewise. A percentage is null where the mean size is within the margin. Agreement between methods doesn't show that they're right.", "quantities": [{"quantity": "segregation energy, in eV: the guest's lowest form at the boundary less its lowest in the bulk, so negative where it's bound", "methods_and_checks": [{"for": ["H", "Li", "Be", "B", "C", "N", "O", "F", "Na", "Mg", "Al", "Si", "P", "S", "Cl", "Ar", "Ca", "Sc", "Ti", "V", "Ni", "Cu", "Zn", "Ga", "Ge", "As", "Br", "Y", "Zr", "Nb", "Ru", "Rh", "Pd", "Ag", "In", "Sn", "Sb", "La", "Hf", "Ta", "W", "Re", "Ir", "Pt", "Au", "Pb", "Bi"], "about": "r²SCAN relaxations, from a learned potential's search, with the other methods as single points on those structures, scaled to their own lattices. They're at 0 K, with one guest in a small periodic cell. In our tests on 14 cases in metals, twice the area moved the lowest segregation energy by 0.04 eV on average (6% of the mean size, and at most 0.20 eV), and the change in the work of separation by 0.05 eV on average (5% of the mean size, and at most 0.39 eV). Harder searches on other potentials found a form over 0.05 eV lower, in the bulk or at the boundary, in none of 40 random cases, and on the faces in 1 of 40. This sort missed its lab check, of segregation energies in metals. Differences between guests' enthalpies in one metal were off by 0.43 eV, or 139% of their measured size. The median of three of our higher-energy boundaries stood for a polycrystal. Ours is the lowest site's energy at 0 K, while a measurement is made hot, and averages over many sites."}, {"for": ["Cr", "Mn", "Fe"], "about": "r²SCAN relaxations, from a learned potential's search, with the other methods as single points on those structures, scaled to their own lattices. They're at 0 K, with one guest in a small periodic cell. In our tests on 14 cases in metals, twice the area moved the lowest segregation energy by 0.04 eV on average (6% of the mean size, and at most 0.20 eV), and the change in the work of separation by 0.05 eV on average (5% of the mean size, and at most 0.39 eV). Harder searches on other potentials found a form over 0.05 eV lower, in the bulk or at the boundary, in none of 40 random cases, and on the faces in 1 of 40. This sort missed its lab check, of segregation energies in metals. Differences between guests' enthalpies in one metal were off by 0.43 eV, or 139% of their measured size. The median of three of our higher-energy boundaries stood for a polycrystal. Ours is the lowest site's energy at 0 K, while a measurement is made hot, and averages over many sites."}], "members": [{"member": "H", "r²SCAN": -0.77, "PBEsol": -0.85, "RPBE": -0.74}, {"member": "Li", "r²SCAN": -0.36, "PBEsol": -0.26, "RPBE": -0.26}, {"member": "Be", "r²SCAN": -1.16, "PBEsol": -1.07, "RPBE": -1.06}, {"member": "B", "r²SCAN": -3.37, "PBEsol": -3.42, "RPBE": -3.13}, {"member": "C", "r²SCAN": -2.31, "PBEsol": -2.36, "RPBE": -2.08}, {"member": "N", "r²SCAN": -1.88, "PBEsol": -1.9, "RPBE": -1.7}, {"member": "O", "r²SCAN": -2.18, "PBEsol": -2.15, "RPBE": -1.96}, {"member": "F", "r²SCAN": -2.37, "PBEsol": -2.3, "RPBE": -2.11}, {"member": "Na", "r²SCAN": -0.68, "PBEsol": -0.58, "RPBE": -0.62}, {"member": "Mg", "r²SCAN": -0.23, "PBEsol": -0.19, "RPBE": -0.22}, {"member": "Al", "r²SCAN": -0.14, "PBEsol": -0.1, "RPBE": -0.12}, {"member": "Si", "r²SCAN": -0.58, "PBEsol": -0.48, "RPBE": -0.53}, {"member": "P", "r²SCAN": -1.62, "PBEsol": -1.47, "RPBE": -1.56}, {"member": "S", "r²SCAN": -2.25, "PBEsol": -2.05, "RPBE": -2.01}, {"member": "Cl", "r²SCAN": -1.8, "PBEsol": -1.56, "RPBE": -1.55}, {"member": "Ar", "r²SCAN": -1.83, "PBEsol": -1.5, "RPBE": -1.6}, {"member": "Ca", "r²SCAN": -1.05, "PBEsol": -0.94, "RPBE": -0.98}, {"member": "Sc", "r²SCAN": -0.34, "PBEsol": -0.29, "RPBE": -0.31}, {"member": "Ti", "r²SCAN": 0.05, "PBEsol": 0.06, "RPBE": 0.06}, {"member": "V", "r²SCAN": 0.05, "PBEsol": 0.05, "RPBE": 0.05}, {"member": "Cr", "r²SCAN": -0.21, "PBEsol": -0.18, "RPBE": -0.17}, {"member": "Mn", "r²SCAN": -0.22, "PBEsol": -0.32, "RPBE": -0.26}, {"member": "Fe", "r²SCAN": -0.26, "PBEsol": -0.39, "RPBE": -0.31}, {"member": "Ni", "r²SCAN": -0.75, "PBEsol": -0.72, "RPBE": -0.67}, {"member": "Cu", "r²SCAN": -0.54, "PBEsol": -0.49, "RPBE": -0.47}, {"member": "Zn", "r²SCAN": -0.36, "PBEsol": -0.3, "RPBE": -0.3}, {"member": "Ga", "r²SCAN": -0.38, "PBEsol": -0.32, "RPBE": -0.33}, {"member": "Ge", "r²SCAN": -0.63, "PBEsol": -0.54, "RPBE": -0.57}, {"member": "As", "r²SCAN": -1.01, "PBEsol": -0.88, "RPBE": -0.91}, {"member": "Br", "r²SCAN": -1.56, "PBEsol": -1.25, "RPBE": -1.33}, {"member": "Y", "r²SCAN": -1.09, "PBEsol": -1.02, "RPBE": -1.02}, {"member": "Zr", "r²SCAN": -0.47, "PBEsol": -0.45, "RPBE": -0.43}, {"member": "Nb", "r²SCAN": -0.09, "PBEsol": -0.08, "RPBE": -0.07}, {"member": "Ru", "r²SCAN": -0.68, "PBEsol": -0.66, "RPBE": -0.65}, {"member": "Rh", "r²SCAN": -0.86, "PBEsol": -0.83, "RPBE": -0.81}, {"member": "Pd", "r²SCAN": -0.82, "PBEsol": -0.77, "RPBE": -0.77}, {"member": "Ag", "r²SCAN": -0.73, "PBEsol": -0.67, "RPBE": -0.7}, {"member": "In", "r²SCAN": -0.61, "PBEsol": -0.6, "RPBE": -0.62}, {"member": "Sn", "r²SCAN": -0.65, "PBEsol": -0.65, "RPBE": -0.67}, {"member": "Sb", "r²SCAN": -0.81, "PBEsol": -0.82, "RPBE": -0.83}, {"member": "La", "r²SCAN": -1.72, "PBEsol": -1.58, "RPBE": -1.63}, {"member": "Hf", "r²SCAN": -0.3, "PBEsol": -0.31, "RPBE": -0.31}, {"member": "Ta", "r²SCAN": 0.03, "PBEsol": 0.01, "RPBE": 0.01}, {"member": "W", "r²SCAN": 0.02, "PBEsol": 0.02, "RPBE": 0.02}, {"member": "Re", "r²SCAN": -0.16, "PBEsol": -0.17, "RPBE": -0.17}, {"member": "Ir", "r²SCAN": -0.85, "PBEsol": -0.83, "RPBE": -0.81}, {"member": "Pt", "r²SCAN": -0.91, "PBEsol": -0.9, "RPBE": -0.87}, {"member": "Au", "r²SCAN": -0.91, "PBEsol": -0.87, "RPBE": -0.87}, {"member": "Pb", "r²SCAN": -1.07, "PBEsol": -1.07, "RPBE": -1.07}, {"member": "Bi", "r²SCAN": -1.28, "PBEsol": -1.27, "RPBE": -1.28}], "agreement": {"margin": 0.05, "PBEsol against r²SCAN": {"on_each_member's_sign": {"agree": 46, "disagree": 0, "too_close_to_tell": 4}, "on_each_pair's_order": {"agree": 1130, "disagree": 8, "too_close_to_tell": 87}, "mean_difference": 0.0486, "mean_absolute_difference_as_percent_of_the_mean_size": 7.5, "mean_absolute_difference_in_changes_between_members_as_percent_of_their_mean_size": 11.2}, "RPBE against r²SCAN": {"on_each_member's_sign": {"agree": 46, "disagree": 0, "too_close_to_tell": 4}, "on_each_pair's_order": {"agree": 1134, "disagree": 1, "too_close_to_tell": 90}, "mean_difference": 0.068, "mean_absolute_difference_as_percent_of_the_mean_size": 8.4, "mean_absolute_difference_in_changes_between_members_as_percent_of_their_mean_size": 11.0}}}, {"quantity": "change in the ideal work of separation, in eV for each guest, when the boundary is parted into two free faces, with the guest in its lowest form on or just under either face", "methods_and_checks": [{"for": ["H", "Li", "Be", "B", "C", "N", "O", "F", "Na", "Mg", "Al", "Si", "P", "S", "Cl", "Ar", "Ca", "Sc", "Ti", "V", "Ni", "Cu", "Zn", "Ga", "Ge", "As", "Br", "Y", "Zr", "Nb", "Ru", "Rh", "Pd", "Ag", "In", "Sn", "Sb", "La", "Hf", "Ta", "W", "Re", "Ir", "Pt", "Au", "Pb", "Bi"], "about": "r²SCAN relaxations, from a learned potential's search, with the other methods as single points on those structures, scaled to their own lattices. They're at 0 K, with one guest in a small periodic cell. In our tests on 14 cases in metals, twice the area moved the lowest segregation energy by 0.04 eV on average (6% of the mean size, and at most 0.20 eV), and the change in the work of separation by 0.05 eV on average (5% of the mean size, and at most 0.39 eV). Harder searches on other potentials found a form over 0.05 eV lower, in the bulk or at the boundary, in none of 40 random cases, and on the faces in 1 of 40. This sort passed its lab check, of the sign of a guest's effect on cohesion in metals. Most of those measurements are loose, and the size of the change is unchecked."}, {"for": ["Cr", "Mn", "Fe"], "about": "r²SCAN relaxations, from a learned potential's search, with the other methods as single points on those structures, scaled to their own lattices. They're at 0 K, with one guest in a small periodic cell. In our tests on 14 cases in metals, twice the area moved the lowest segregation energy by 0.04 eV on average (6% of the mean size, and at most 0.20 eV), and the change in the work of separation by 0.05 eV on average (5% of the mean size, and at most 0.39 eV). Harder searches on other potentials found a form over 0.05 eV lower, in the bulk or at the boundary, in none of 40 random cases, and on the faces in 1 of 40. This sort passed its lab check, of the sign of a guest's effect on cohesion in metals. Most of those measurements are loose, and the size of the change is unchecked."}], "members": [{"member": "H", "r²SCAN": -0.61, "PBEsol": -0.47, "RPBE": -0.57}, {"member": "Li", "r²SCAN": -1.91, "PBEsol": -1.94, "RPBE": -1.72}, {"member": "Be", "r²SCAN": -0.33, "PBEsol": -0.33, "RPBE": -0.23}, {"member": "B", "r²SCAN": 0.4, "PBEsol": 0.54, "RPBE": 0.46}, {"member": "C", "r²SCAN": -0.26, "PBEsol": -0.11, "RPBE": -0.26}, {"member": "N", "r²SCAN": -0.95, "PBEsol": -0.85, "RPBE": -0.97}, {"member": "O", "r²SCAN": -2.14, "PBEsol": -2.08, "RPBE": -2.31}, {"member": "F", "r²SCAN": -3.34, "PBEsol": -3.39, "RPBE": -3.65}, {"member": "Na", "r²SCAN": -3.51, "PBEsol": -3.61, "RPBE": -3.38}, {"member": "Mg", "r²SCAN": -1.91, "PBEsol": -2.0, "RPBE": -1.75}, {"member": "Al", "r²SCAN": -1.09, "PBEsol": -1.14, "RPBE": -0.99}, {"member": "Si", "r²SCAN": -1.02, "PBEsol": -0.95, "RPBE": -0.95}, {"member": "P", "r²SCAN": -1.69, "PBEsol": -1.46, "RPBE": -1.51}, {"member": "S", "r²SCAN": -2.61, "PBEsol": -2.28, "RPBE": -2.44}, {"member": "Cl", "r²SCAN": -4.77, "PBEsol": -4.33, "RPBE": -4.72}, {"member": "Ar", "r²SCAN": -6.79, "PBEsol": -6.42, "RPBE": -6.77}, {"member": "Ca", "r²SCAN": -3.5, "PBEsol": -3.46, "RPBE": -3.3}, {"member": "Sc", "r²SCAN": -1.37, "PBEsol": -1.41, "RPBE": -1.25}, {"member": "Ti", "r²SCAN": -0.37, "PBEsol": -0.41, "RPBE": -0.34}, {"member": "V", "r²SCAN": -0.08, "PBEsol": -0.07, "RPBE": -0.07}, {"member": "Cr", "r²SCAN": -0.65, "PBEsol": 0.09, "RPBE": -0.19}, {"member": "Mn", "r²SCAN": -1.0, "PBEsol": -0.46, "RPBE": -0.68}, {"member": "Fe", "r²SCAN": -0.62, "PBEsol": -0.42, "RPBE": -0.52}, {"member": "Ni", "r²SCAN": -0.77, "PBEsol": -0.75, "RPBE": -0.76}, {"member": "Cu", "r²SCAN": -1.08, "PBEsol": -1.09, "RPBE": -1.11}, {"member": "Zn", "r²SCAN": -1.39, "PBEsol": -1.42, "RPBE": -1.41}, {"member": "Ga", "r²SCAN": -1.42, "PBEsol": -1.44, "RPBE": -1.39}, {"member": "Ge", "r²SCAN": -1.59, "PBEsol": -1.51, "RPBE": -1.52}, {"member": "As", "r²SCAN": -2.37, "PBEsol": -2.18, "RPBE": -2.22}, {"member": "Br", "r²SCAN": -5.1, "PBEsol": -4.56, "RPBE": -4.94}, {"member": "Y", "r²SCAN": -2.46, "PBEsol": -2.39, "RPBE": -2.23}, {"member": "Zr", "r²SCAN": -0.85, "PBEsol": -0.84, "RPBE": -0.73}, {"member": "Nb", "r²SCAN": -0.14, "PBEsol": -0.15, "RPBE": -0.1}, {"member": "Ru", "r²SCAN": -0.24, "PBEsol": -0.14, "RPBE": -0.28}, {"member": "Rh", "r²SCAN": -0.66, "PBEsol": -0.52, "RPBE": -0.68}, {"member": "Pd", "r²SCAN": -1.12, "PBEsol": -1.08, "RPBE": -1.15}, {"member": "Ag", "r²SCAN": -1.8, "PBEsol": -1.75, "RPBE": -1.86}, {"member": "In", "r²SCAN": -2.17, "PBEsol": -2.17, "RPBE": -2.11}, {"member": "Sn", "r²SCAN": -2.23, "PBEsol": -2.18, "RPBE": -2.12}, {"member": "Sb", "r²SCAN": -2.63, "PBEsol": -2.44, "RPBE": -2.46}, {"member": "La", "r²SCAN": -3.65, "PBEsol": -3.38, "RPBE": -3.36}, {"member": "Hf", "r²SCAN": -0.56, "PBEsol": -0.61, "RPBE": -0.51}, {"member": "Ta", "r²SCAN": -0.02, "PBEsol": 0.0, "RPBE": -0.01}, {"member": "W", "r²SCAN": -0.02, "PBEsol": -0.02, "RPBE": -0.02}, {"member": "Re", "r²SCAN": 0.16, "PBEsol": 0.16, "RPBE": 0.17}, {"member": "Ir", "r²SCAN": -0.29, "PBEsol": -0.24, "RPBE": -0.33}, {"member": "Pt", "r²SCAN": -0.84, "PBEsol": -0.78, "RPBE": -0.86}, {"member": "Au", "r²SCAN": -1.54, "PBEsol": -1.49, "RPBE": -1.6}, {"member": "Pb", "r²SCAN": -3.05, "PBEsol": -2.98, "RPBE": -2.96}, {"member": "Bi", "r²SCAN": -3.45, "PBEsol": -3.3, "RPBE": -3.26}], "agreement": {"margin": 0.05, "PBEsol against r²SCAN": {"on_each_member's_sign": {"agree": 47, "disagree": 1, "too_close_to_tell": 2}, "on_each_pair's_order": {"agree": 1155, "disagree": 21, "too_close_to_tell": 49}, "mean_difference": 0.104, "mean_absolute_difference_as_percent_of_the_mean_size": 7.5, "mean_absolute_difference_in_changes_between_members_as_percent_of_their_mean_size": 10.9}, "RPBE against r²SCAN": {"on_each_member's_sign": {"agree": 48, "disagree": 0, "too_close_to_tell": 2}, "on_each_pair's_order": {"agree": 1162, "disagree": 17, "too_close_to_tell": 46}, "mean_difference": 0.0696, "mean_absolute_difference_as_percent_of_the_mean_size": 6.2, "mean_absolute_difference_in_changes_between_members_as_percent_of_their_mean_size": 8.3}}}]}